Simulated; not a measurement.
{"series": "Ordered monolayers: R–PO(OH)₂ → RPO₃H* + ½ H₂; bare CoSi₂(111), ending in a Si–Co–Si trilayer; 3.28 molecules per nm²", "what_changes": "the tail", "about": "These values are gathered from the members' own records, and the series may have further members that aren't given here. A pair of members is compared in the methods that have both. The methods disagree on it if two put it in opposite orders, each by more than any stated margin, and it's otherwise too close to tell if one is within that margin. Signs are counted likewise. A percentage is null where the mean size is within the margin. Agreement between methods doesn't show that they're right.", "quantities": [{"quantity": "the energy of the equation, per molecule, in eV", "methods_and_checks": ["Plane-wave PAW DFT in VASP 6.6.1, at 0 K with no vibrations. rev-vdW-DF2 relaxed the structures, and r²SCAN+rVV10, optB88-vdW and BEEF-vdW are single points on those. These calculations missed our marks against measured monolayers, as their changes of work function are off by 69 to 87%, mostly too negative, and their energies are unchecked. A second, harder search of 55 random layers found a packing over 0.1 eV lower for 3 of them, by up to 0.3 eV (16%). It moved their changes of work function, which depend strongly on the packing, by about 0.14 eV (12%) on average, and by up to 1.6 eV."], "members": [{"member": "R = butyl", "note": "A proton has passed between the cell's heads, which hold 0 and 2 acidic H, so the equation gives only their average form. One of the face's Co has moved by 1.0 Å under the layer, and the values include that change of the face.", "rev-vdW-DF2": -2.24, "r²SCAN+rVV10": -2.61, "optB88-vdW": -2.27, "BEEF-vdW": -1.9}, {"member": "R = phenyl", "note": "A proton has passed between the cell's heads, which hold 0 and 2 acidic H, so the equation gives only their average form.", "rev-vdW-DF2": -2.22, "r²SCAN+rVV10": -2.44, "optB88-vdW": -2.41, "BEEF-vdW": -1.91}, {"member": "R = octyl", "note": "One of the face's Co has moved by 0.9 Å under the layer, and the values include that change of the face.", "rev-vdW-DF2": -2.52, "r²SCAN+rVV10": -2.88, "optB88-vdW": -2.7, "BEEF-vdW": -2.12}, {"member": "R = 1H,1H,2H,2H-perfluorodecyl", "note": "A proton has passed between the cell's heads, which hold 0 and 2 acidic H, so the equation gives only their average form. One of the face's Co has moved by 1.0 Å under the layer, and the values include that change of the face.", "rev-vdW-DF2": -2.57, "r²SCAN+rVV10": -3.14, "optB88-vdW": -2.98, "BEEF-vdW": -2.43}, {"member": "R = dodecyl", "rev-vdW-DF2": -2.84, "r²SCAN+rVV10": -3.04, "optB88-vdW": -3.3, "BEEF-vdW": -2.45}, {"member": "R = octadecyl", "note": "optB88-vdW gave no energy, since one of its runs didn't converge or stopped.", "rev-vdW-DF2": -3.32, "r²SCAN+rVV10": -3.52, "BEEF-vdW": -2.82}], "agreement": {"margin": 0.1, "all methods": {"on_each_member's_sign": {"agree": 6, "disagree": 0}, "on_each_pair's_order": {"agree": 12, "disagree": 1, "too_close_to_tell": 2}}, "r²SCAN+rVV10 against rev-vdW-DF2": {"on_each_member's_sign": {"agree": 6, "disagree": 0}, "on_each_pair's_order": {"agree": 12, "disagree": 0, "too_close_to_tell": 3}, "mean_difference": -0.32, "mean_absolute_difference_as_percent_of_the_mean_size": 12.2, "mean_absolute_difference_in_changes_between_members_as_percent_of_their_mean_size": 34.0}, "BEEF-vdW against rev-vdW-DF2": {"on_each_member's_sign": {"agree": 6, "disagree": 0}, "on_each_pair's_order": {"agree": 12, "disagree": 0, "too_close_to_tell": 3}, "mean_difference": 0.347, "mean_absolute_difference_as_percent_of_the_mean_size": 13.2, "mean_absolute_difference_in_changes_between_members_as_percent_of_their_mean_size": 28.8}, "optB88-vdW against rev-vdW-DF2": {"on_each_member's_sign": {"agree": 5, "disagree": 0}, "on_each_pair's_order": {"agree": 8, "disagree": 0, "too_close_to_tell": 2}, "mean_difference": -0.254, "mean_absolute_difference_as_percent_of_the_mean_size": 10.3, "mean_absolute_difference_in_changes_between_members_as_percent_of_their_mean_size": 69.4}}}, {"quantity": "the change of work function, in eV", "methods_and_checks": ["Plane-wave PAW DFT in VASP 6.6.1, at 0 K with no vibrations. rev-vdW-DF2 relaxed the structures, and r²SCAN+rVV10, optB88-vdW and BEEF-vdW are single points on those. These calculations missed our marks against measured monolayers, as their changes of work function are off by 69 to 87%, mostly too negative, and their energies are unchecked. A second, harder search of 55 random layers found a packing over 0.1 eV lower for 3 of them, by up to 0.3 eV (16%). It moved their changes of work function, which depend strongly on the packing, by about 0.14 eV (12%) on average, and by up to 1.6 eV."], "members": [{"member": "R = butyl", "note": "A proton has passed between the cell's heads, which hold 0 and 2 acidic H, so the equation gives only their average form. One of the face's Co has moved by 1.0 Å under the layer, and the values include that change of the face.", "rev-vdW-DF2": -2.56, "r²SCAN+rVV10": -2.74, "optB88-vdW": -2.54, "BEEF-vdW": -2.53}, {"member": "R = phenyl", "note": "A proton has passed between the cell's heads, which hold 0 and 2 acidic H, so the equation gives only their average form.", "rev-vdW-DF2": -1.57, "r²SCAN+rVV10": -1.69, "optB88-vdW": -1.55, "BEEF-vdW": -1.55}, {"member": "R = octyl", "note": "One of the face's Co has moved by 0.9 Å under the layer, and the values include that change of the face.", "rev-vdW-DF2": -2.32, "r²SCAN+rVV10": -2.5, "optB88-vdW": -2.32, "BEEF-vdW": -2.3}, {"member": "R = 1H,1H,2H,2H-perfluorodecyl", "note": "A proton has passed between the cell's heads, which hold 0 and 2 acidic H, so the equation gives only their average form. One of the face's Co has moved by 1.0 Å under the layer, and the values include that change of the face.", "rev-vdW-DF2": -1.05, "r²SCAN+rVV10": -1.23, "optB88-vdW": -1.03, "BEEF-vdW": -1.01}, {"member": "R = dodecyl", "rev-vdW-DF2": -1.14, "r²SCAN+rVV10": -1.25, "optB88-vdW": -1.12, "BEEF-vdW": -1.11}, {"member": "R = octadecyl", "note": "optB88-vdW gave no energy, since one of its runs didn't converge or stopped.", "rev-vdW-DF2": -1.2, "r²SCAN+rVV10": -1.33, "BEEF-vdW": -1.18}], "agreement": {"margin": 0.3, "all methods": {"on_each_member's_sign": {"agree": 6, "disagree": 0}, "on_each_pair's_order": {"agree": 11, "disagree": 0, "too_close_to_tell": 4}}, "r²SCAN+rVV10 against rev-vdW-DF2": {"on_each_member's_sign": {"agree": 6, "disagree": 0}, "on_each_pair's_order": {"agree": 11, "disagree": 0, "too_close_to_tell": 4}, "mean_difference": -0.15, "mean_absolute_difference_as_percent_of_the_mean_size": 9.1, "mean_absolute_difference_in_changes_between_members_as_percent_of_their_mean_size": 5.1}, "BEEF-vdW against rev-vdW-DF2": {"on_each_member's_sign": {"agree": 6, "disagree": 0}, "on_each_pair's_order": {"agree": 11, "disagree": 0, "too_close_to_tell": 4}, "mean_difference": 0.0267, "mean_absolute_difference_as_percent_of_the_mean_size": 1.6, "mean_absolute_difference_in_changes_between_members_as_percent_of_their_mean_size": 1.2}, "optB88-vdW against rev-vdW-DF2": {"on_each_member's_sign": {"agree": 5, "disagree": 0}, "on_each_pair's_order": {"agree": 8, "disagree": 0, "too_close_to_tell": 2}, "mean_difference": 0.016, "mean_absolute_difference_as_percent_of_the_mean_size": 0.9, "mean_absolute_difference_in_changes_between_members_as_percent_of_their_mean_size": 1.0}}}]}